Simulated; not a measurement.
{"formula": "CuMo6Se6", "space_group": "C2/m", "property": "orbital make-up of the electronic states", "method": {"name": "r²SCAN+rVV10, with Löwdin's projections of the states", "program": "our DFT code", "known_error": "In our tests on 61 crystals, our DFT code and VASP agreed within 0.05 eV on a centre and 1 point on a share nine times in ten, but another choice of orbitals often changes a share by 10 to 60% of itself, and typically moves a centre by 0.1 eV, or by 0.3 for an early metal's d and 0.7 for a metal's p."}, "notes": ["Our DFT code projects the states on free atoms' orbitals, made orthogonal by Löwdin's method, and our own script averages over energy, so counts and shares are approximate.", "A shell's centre is the mean energy of the middle 80% of its filled states, over all its element's atoms, and its marks are the means around their 10% and 90% points. Its count includes its share of the bonds, so a formally empty shell has one too.", "Energies are from the Fermi level, and states are counted down to −12 eV, or −17 for Mo 4d and Se 4p. A shell may have gaps between its marks, so its centre is a mean and needn't be a level. Weight in a distant band can pull a mark far out, and the centre too.", "Densities of states are of both spins, and are converged to about 5%, except beside narrow peaks and in dips. Those at the Fermi level are averaged over about 0.1 eV, so beside a steep edge they take in its tail.", "The rest of the states lies in shells that aren't named, such as most elements' outer s, or in no orbital, as between the atoms. Most metals' empty p shells aren't projected on, so their neighbours' counts and shares take in part of that weight.", "These states are calculated without spin–orbit coupling, which would split Se 4p."], "structure": {"cell": {"a": 16.432, "b": 4.46, "c": 8.74, "beta": 121.76}, "sites": [["Cu", "2a", 0, 0, 0], ["Mo", "4i", 0.1416, 0, 0.3734], ["Mo", "4i", 0.2944, 0, 0.7048], ["Mo", "4i", 0.3154, 0, 0.4231], ["Se", "4i", 0.1241, 0, 0.6526], ["Se", "4i", 0.1648, 0, 0.0908], ["Se", "4i", 0.4657, 0, 0.7465]], "relaxed_in": "r²SCAN+rVV10", "starting_structure": "a guess, made by putting other elements into a known structure and scaling its cell"}, "values": {"filled_shells": {"Cu 3d": {"electrons_per_atom": 9.7, "centre_eV": -1.95, "lower_mark_eV": -3.4, "upper_mark_eV": -0.9}, "Mo 4d": {"electrons_per_atom": 5.1, "centre_eV": -2.33, "lower_mark_eV": -5.3, "upper_mark_eV": -0.5}, "Se 4p": {"electrons_per_atom": 4.4, "centre_eV": -3.14, "lower_mark_eV": -5.1, "upper_mark_eV": -0.7}}, "states_at_the_fermi_level_per_eV_per_atom": 0.38, "mean_states_per_eV_per_atom_in_ranges_from_the_fermi_level": {"−1.5 to 0 eV": 1.14, "−0.3 to 0 eV": 0.58, "0 to 0.3 eV": 0.15, "0 to 1.5 eV": 0.12}, "shares_at_the_fermi_level_percent": {"Mo 4d": 59, "Se 4p": 31, "Cu 3d": 7, "the rest": 3}, "states_at_the_fermi_level_per_eV_per_atom_of_its_element": {"Cu 3d": 0.36, "Mo 4d": 0.48, "Se 4p": 0.26}}, "ground_state": {"method": "r²SCAN+rVV10", "program": "our DFT code", "energy_above_hull_meV_per_atom": 83, "magnetic_order": "none"}, "notes_on_the_results": {"notes": ["Within 1.5 eV of the Fermi level the density of states, per eV and atom and averaged over about 0.1 eV, is highest (1.56) at −1.15 eV. It stays above half of that from −2.63 to −0.33 eV, which reaches beyond those 1.5 eV. Within 1.5 eV of the Fermi level it is lowest (0.027) at +0.95 eV."]}, "run_times": {"this_property": ["Our DFT code, r²SCAN+rVV10 single point with density of states (13 atoms, 9×9×9 k-mesh, 16×16×16 k-mesh for the density of states): 3.1 min on 16 vCPUs (AMD EPYC)."]}}